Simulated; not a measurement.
{"material": "P4₂/mnm MgF₂(100) on R-3c ZnCO₃(10-14)", "family": "junctions of semiconductors and insulators", "design": {"substrate": "ZnCO3", "film": "MgF2", "fit": 1}, "method": "One abrupt interface between two stoichiometric slabs in vacuum, at 0 K, with the film strained to the substrate. Indices are on the axes of each space group's standard setting. Each crystal was relaxed beforehand in r²SCAN+rVV10 in VASP. The learned potential PET-MAD ranked its faces and endings, and with D3 chose the arrangement, and but for magnetic metals and some other magnets set the film's thinning and inner displacements and each slab's far face, which DFT holds as they are. r²SCAN+rVV10 in our DFT code (PAW, 480 eV, dipole correction) relaxed up to 6 Å on each side of the interface, and the same atoms of each slab alone, for up to three pairs of endings. The values are those of the pair with the highest work of separation less the cost of its two cuts, which is the potential's less what the bare slabs gain in DFT. Band edges are those of the unstrained bulk crystals in HSE06, plus any spin–orbit shift from r²SCAN in VASP, lined up by the atoms' potentials in each slab's middle, and followed to the interface along any field there.", "check_against_measurements": {"summary": "The valence offsets were compared with published measurements on 103 pairs, whatever face was measured, and the conduction offsets on 40, many of them derived from measured gaps. They were 0.91 and 0.93 eV off (root mean square). Half of the valence offsets were within 0.38 eV, but 19 missed by over 1 eV, and the worst by 3.9 eV. Sorted afterwards, those with a face that is said to be made neutral by a partly filled plane, or with a warning of a field, did no better than predicting no change, and those with a gap of over 6 eV were about 1.2 eV off. The work and the dipole are unchecked. About a fifth of the library was added after this comparison: most of its magnets, ordered alloys and semimetals, every crystal of over 24 atoms, and those with Pr, Nd or a noble gas.", "properties": {"valence offset": {"bar": "missed, with a mean error in a change of 0.92 eV, against a bar of 0.35 and 1.76 for predicting no change", "least_change_taken_as_resolved": "0.95 eV"}, "conduction offset": {"bar": "missed, with a mean error in a change of 0.70 eV, against a bar of 0.35 and 1.42 for predicting no change", "least_change_taken_as_resolved": "0.95 eV"}}}, "known_limit": "Our DFT code often warns that a k-mesh, which is shifted off Γ, lacks the crystal's symmetry. For 107 bulk crystals with that warning, the HSE06 gaps were within 0.1 eV of VASP's. Its effect on the slabs is untested.", "warnings": ["Nothing tests how far the two crystals would react in time, or whether this interface could be grown. Other faces, endings or oxygen contents can give very different values."], "substrate": {"formula": "ZnCO3", "space_group": "R-3c", "lattice_lengths_A": [4.647, 4.647, 14.826], "face": "(10-14)", "cells_in_the_ending": 1, "outer_planes_before_relaxing": "O₂, Zn₂C₂O₂ at 0.8 Å, O₂ at 1.5 Å, O₂ at 2.7 Å", "on_the_relaxed_bare_face": "each element's outermost atom lies at a depth of 0.0 Å for O, 0.7 Å for C and 0.8 Å for Zn", "hse06_gap_eV": 5.84, "r2scan_rvv10_gap_without_spin_orbit_coupling_eV": 4.38, "spin_orbit_coupling_included": true, "bare_ionisation_energy_eV": 8.36, "bare_electron_affinity_eV": 2.52}, "film": {"formula": "MgF2", "space_group": "P4_2/mnm", "lattice_lengths_A": [4.586, 4.586, 3.027], "face": "(100)", "cells_in_the_ending": 1, "outer_planes_before_relaxing": "F, Mg at 0.9 Å, F at 1.8 Å, F at 2.3 Å", "on_the_relaxed_bare_face": "each element's outermost atom lies at a depth of 0.0 Å for F and 1.0 Å for Mg", "note": "The lattice lengths are the unstrained crystal's, and the bare levels the strained film's.", "hse06_gap_eV": 9.63, "r2scan_rvv10_gap_without_spin_orbit_coupling_eV": 8.14, "spin_orbit_coupling_included": false, "bare_ionisation_energy_eV": 11.88, "bare_electron_affinity_eV": 2.25}, "fit": "5 cells of MgF₂(100) on 2 of ZnCO₃(10-14), with [010] along [1-210], in 67.8 Å² and 260 atoms; the film is strained by +1.3% and −3.6% in the plane and +1.0% along its normal", "values": {"valence_offset_eV": -2.97, "conduction_offset_eV": 0.82, "work_of_separation_J_per_m2": 0.61, "shortest_distance_across_A": 2.04, "interface_dipole_eV": 0.55, "alignment": "straddling (type I), with the lower conduction edge in ZnCO₃ and the higher valence edge in ZnCO₃"}, "standard_errors": {}, "definitions": {"valence_offset_eV": "The film's valence edge less the substrate's.", "conduction_offset_eV": "The film's conduction edge less the substrate's.", "work_of_separation_J_per_m2": "The energy to part the interface into two relaxed slabs, with the film still strained.", "shortest_distance_across_A": "The shortest distance between an atom of the substrate and one of the film.", "interface_dipole_eV": "How far joining raises the film's levels against the substrate's, from where a common vacuum level puts them."}, "search": ["the learned potential PET-MAD, with D3's dispersion, relaxed 32 placings, and has a work of separation of 0.54 J/m² for this one", "ZnCO₃ ends, before relaxing and in one cell of its face, in O₂, Zn₂C₂O₂ at 0.8 Å, O₂ at 1.5 Å, O₂ at 2.7 Å", "MgF₂ ends, before relaxing and in one cell of its face, in F, Mg at 0.9 Å, F at 1.8 Å, F at 2.3 Å"], "other_endings": [], "bonding": "shortest distance across 2.04 Å (F–Zn, the film's atom first); contacts within 1.17 times their covalent radii and 0.7 Å of both atoms' shortest: F–Zn 1.5 per nm² at 2.04 Å, Mg–O 4.4 per nm² at 2.10–2.19 Å", "structure": {"cell_A": [[4.647, 0.0, 0.0], [0.0, 14.59, 0.0], [0.0, 0.0, 50.4]], "symbols": "O O Zn Zn C C O O O O O O Zn Zn C C O O O O O O Zn Zn C C O O O O O O Zn Zn C C O O O O O O Zn Zn C C O O O O O O Zn Zn C C O O O O O O Zn Zn C C O O O O O O Zn Zn C C O O O O O O Zn Zn C C O O O O O O Zn Zn C C O O O O O O Zn Zn C C O O O O O O Zn Zn C C O O O O O O Zn Zn C C O O O O O O Zn Zn C C O O O O F Mg F F Mg F F Mg F F Mg F F Mg F F Mg F F Mg F F Mg F F Mg F F Mg F F Mg F F Mg F F Mg F F Mg F F Mg F F Mg F F Mg F F Mg F F Mg F F Mg F F Mg F F Mg F F Mg F F Mg F F Mg F F Mg F F Mg F F Mg F F Mg F F Mg F F Mg F F Mg F F Mg F F Mg F F Mg F F Mg F F Mg F F Mg F F Mg F F Mg F", "substrate_atoms": 140, "positions_from_the_learned_potential_A": [[1.59, 5.05, 6.53], [3.05, 1.4, 6.53], [4.6, 0.44, 7.36], [0.04, 4.08, 7.36], [2.39, 2.23, 7.19], [2.26, 5.88, 7.19], [1.09, 2.25, 7.15], [3.56, 5.9, 7.14], [2.99, 3.12, 7.96], [1.66, 6.77, 7.96], [3.98, 0.77, 9.29], [0.66, 4.42, 9.28], [2.34, 3.42, 9.97], [2.3, 7.07, 9.97], [0.01, 5.25, 10.01], [4.64, 1.61, 10.01], [3.37, 5.26, 9.97], [1.27, 1.61, 9.97], [0.64, 6.08, 10.75], [4.0, 2.44, 10.75], [1.68, 3.75, 11.97], [2.97, 0.1, 11.97], [4.65, 6.4, 12.72], [4.65, 2.75, 12.72], [2.32, 0.92, 12.72], [2.32, 4.57, 12.72], [1.03, 0.92, 12.72], [3.61, 4.57, 12.72], [2.97, 1.75, 13.48], [1.68, 5.39, 13.48], [4.0, 6.71, 14.69], [0.64, 3.06, 14.69], [2.32, 2.06, 15.45], [2.32, 5.71, 15.45], [4.65, 3.89, 15.45], [4.65, 0.24, 15.45], [3.36, 3.89, 15.45], [1.29, 0.24, 15.45], [0.64, 4.71, 16.21], [4.0, 1.06, 16.21], [1.68, 2.38, 17.42], [2.97, 6.02, 17.42], [4.65, 5.02, 18.18], [4.65, 1.37, 18.18], [2.32, 6.85, 18.18], [2.32, 3.2, 18.18], [1.03, 6.85, 18.18], [3.61, 3.2, 18.18], [2.97, 0.37, 18.93], [1.68, 4.02, 18.93], [3.99, 5.32, 20.15], [0.62, 1.68, 20.19], [2.3, 0.71, 20.94], [2.3, 4.35, 20.95], [4.63, 2.51, 20.93], [4.64, 6.16, 20.86], [3.34, 2.51, 20.94], [1.28, 6.18, 20.84], [0.61, 3.34, 21.67], [4.0, 7.0, 21.6], [1.56, 1.04, 23.05], [2.92, 4.76, 22.95], [4.54, 3.71, 23.65], [4.57, 14.57, 23.67], [2.16, 5.45, 23.74], [2.23, 1.92, 23.73], [0.9, 5.52, 23.42], [3.52, 1.9, 23.68], [2.6, 6.02, 24.77], [1.64, 2.83, 24.42], [1.59, 12.34, 6.53], [3.05, 8.69, 6.53], [4.6, 7.73, 7.36], [0.04, 11.38, 7.36], [2.39, 9.53, 7.19], [2.26, 13.18, 7.19], [1.09, 9.54, 7.15], [3.56, 13.19, 7.14], [2.99, 10.41, 7.96], [1.66, 14.06, 7.96], [3.98, 8.07, 9.29], [0.66, 11.71, 9.28], [2.34, 10.71, 9.97], [2.3, 14.36, 9.97], [0.01, 12.55, 10.01], [4.64, 8.9, 10.01], [3.37, 12.55, 9.97], [1.27, 8.9, 9.97], [0.64, 13.38, 10.75], [4.0, 9.73, 10.75], [1.68, 11.05, 11.97], [2.97, 7.4, 11.97], [4.65, 13.69, 12.72], [4.65, 10.04, 12.72], [2.32, 8.22, 12.72], [2.32, 11.87, 12.72], [1.03, 8.22, 12.72], [3.61, 11.87, 12.72], [2.97, 9.04, 13.48], [1.68, 12.69, 13.48], [4.0, 14.01, 14.69], [0.64, 10.36, 14.69], [2.32, 9.36, 15.45], [2.32, 13.0, 15.45], [4.65, 11.18, 15.45], [4.65, 7.53, 15.45], [3.36, 11.18, 15.45], [1.29, 7.53, 15.45], [0.64, 12.0, 16.21], [4.0, 8.35, 16.21], [1.68, 9.67, 17.42], [2.97, 13.32, 17.42], [4.65, 12.32, 18.18], [4.65, 8.67, 18.18], [2.32, 14.14, 18.18], [2.32, 10.49, 18.18], [1.03, 14.14, 18.18], [3.61, 10.49, 18.18], [2.97, 7.67, 18.93], [1.68, 11.31, 18.93], [4.01, 12.63, 20.18], [0.66, 8.99, 20.14], [2.33, 8.0, 20.86], [2.34, 11.64, 20.92], [0.03, 9.8, 20.9], [4.64, 13.47, 20.93], [3.39, 9.82, 20.91], [1.28, 13.48, 20.94], [0.69, 10.59, 21.68], [3.98, 14.29, 21.67], [1.81, 8.21, 22.88], [2.99, 11.87, 22.93], [0.04, 10.92, 23.62], [0.06, 7.33, 23.48], [2.34, 12.75, 23.62], [2.43, 9.02, 23.68], [1.04, 12.69, 23.62], [3.71, 9.09, 23.62], [2.92, 13.64, 24.3], [1.78, 9.71, 24.52], [2.76, 6.16, 43.87], [3.37, 7.62, 42.86], [4.46, 6.16, 42.02], [2.07, 7.62, 41.41], [1.1, 6.16, 40.52], [0.15, 7.62, 39.62], [2.48, 6.16, 39.1], [3.42, 7.62, 38.19], [4.36, 6.16, 37.28], [2.03, 7.62, 36.79], [1.1, 6.16, 35.88], [0.17, 7.62, 34.96], [2.49, 6.16, 34.47], [3.42, 7.62, 33.56], [4.36, 6.16, 32.64], [2.03, 7.62, 32.16], [1.1, 6.16, 31.24], [0.15, 7.62, 30.31], [2.47, 6.16, 29.74], [3.43, 7.61, 28.8], [4.45, 6.17, 27.92], [2.11, 7.68, 27.27], [1.2, 6.1, 26.4], [0.27, 7.58, 25.5], [2.76, 9.08, 43.87], [3.37, 10.54, 42.86], [4.46, 9.08, 42.02], [2.07, 10.54, 41.41], [1.1, 9.08, 40.52], [0.15, 10.54, 39.62], [2.48, 9.08, 39.1], [3.42, 10.54, 38.19], [4.36, 9.08, 37.28], [2.03, 10.53, 36.79], [1.1, 9.08, 35.88], [0.17, 10.54, 34.96], [2.49, 9.08, 34.47], [3.42, 10.54, 33.56], [4.36, 9.08, 32.64], [2.03, 10.53, 32.16], [1.1, 9.08, 31.24], [0.13, 10.53, 30.34], [2.46, 9.05, 29.76], [3.4, 10.51, 28.88], [4.38, 9.1, 27.92], [2.07, 10.57, 27.35], [1.01, 9.16, 26.39], [4.61, 10.8, 25.74], [2.76, 12.0, 43.87], [3.37, 13.46, 42.86], [4.46, 12.0, 42.02], [2.07, 13.46, 41.41], [1.1, 12.0, 40.52], [0.15, 13.46, 39.62], [2.48, 12.0, 39.1], [3.42, 13.46, 38.19], [4.36, 12.0, 37.28], [2.03, 13.45, 36.79], [1.1, 12.0, 35.88], [0.17, 13.46, 34.96], [2.49, 12.0, 34.47], [3.42, 13.46, 33.56], [4.36, 12.0, 32.64], [2.03, 13.45, 32.16], [1.1, 12.0, 31.24], [0.12, 13.44, 30.43], [2.43, 11.96, 29.82], [3.41, 13.44, 29.04], [4.4, 12.01, 28.17], [2.19, 13.42, 27.52], [1.0, 12.07, 26.72], [0.33, 13.59, 25.85], [2.76, 0.32, 43.87], [3.37, 1.78, 42.86], [4.46, 0.33, 42.02], [2.07, 1.78, 41.41], [1.1, 0.32, 40.52], [0.15, 1.78, 39.62], [2.48, 0.32, 39.1], [3.42, 1.79, 38.19], [4.36, 0.32, 37.28], [2.03, 1.78, 36.79], [1.1, 0.32, 35.88], [0.17, 1.79, 34.96], [2.49, 0.33, 34.47], [3.42, 1.79, 33.56], [4.36, 0.32, 32.64], [2.03, 1.78, 32.16], [1.1, 0.32, 31.24], [0.13, 1.79, 30.41], [2.43, 0.35, 29.81], [3.46, 1.82, 28.96], [4.46, 0.28, 28.29], [2.24, 1.78, 27.42], [1.11, 0.33, 26.9], [0.09, 1.6, 26.0], [2.76, 3.24, 43.87], [3.37, 4.7, 42.86], [4.46, 3.24, 42.02], [2.07, 4.7, 41.41], [1.1, 3.24, 40.52], [0.15, 4.7, 39.62], [2.48, 3.24, 39.1], [3.42, 4.7, 38.19], [4.36, 3.24, 37.28], [2.03, 4.7, 36.79], [1.1, 3.24, 35.88], [0.17, 4.7, 34.96], [2.49, 3.25, 34.47], [3.42, 4.7, 33.56], [4.36, 3.24, 32.64], [2.03, 4.7, 32.16], [1.1, 3.24, 31.24], [0.14, 4.71, 30.34], [2.47, 3.27, 29.8], [3.47, 4.71, 28.84], [4.51, 3.23, 28.11], [2.16, 4.63, 27.33], [1.1, 3.14, 26.52], [0.14, 4.56, 25.69]], "relaxed_positions_A": [[1.59, 5.05, 6.53], [3.05, 1.4, 6.53], [4.6, 0.44, 7.36], [0.04, 4.08, 7.36], [2.39, 2.23, 7.19], [2.26, 5.88, 7.19], [1.09, 2.25, 7.15], [3.56, 5.9, 7.14], [2.99, 3.12, 7.96], [1.66, 6.77, 7.96], [3.98, 0.77, 9.29], [0.66, 4.42, 9.28], [2.34, 3.42, 9.97], [2.3, 7.07, 9.97], [0.01, 5.25, 10.01], [4.64, 1.61, 10.01], [3.37, 5.26, 9.97], [1.27, 1.61, 9.97], [0.64, 6.08, 10.75], [4.0, 2.44, 10.75], [1.68, 3.75, 11.97], [2.97, 0.1, 11.97], [4.65, 6.4, 12.72], [4.65, 2.75, 12.72], [2.32, 0.92, 12.72], [2.32, 4.57, 12.72], [1.03, 0.92, 12.72], [3.61, 4.57, 12.72], [2.97, 1.75, 13.48], [1.68, 5.39, 13.48], [4.0, 6.71, 14.69], [0.64, 3.06, 14.69], [2.32, 2.06, 15.45], [2.32, 5.71, 15.45], [4.65, 3.89, 15.45], [4.65, 0.24, 15.45], [3.36, 3.89, 15.45], [1.29, 0.24, 15.45], [0.64, 4.71, 16.21], [4.0, 1.06, 16.21], [1.68, 2.38, 17.42], [2.97, 6.02, 17.42], [4.65, 5.02, 18.18], [4.65, 1.37, 18.18], [2.32, 6.85, 18.18], [2.32, 3.2, 18.18], [1.03, 6.85, 18.18], [3.61, 3.2, 18.18], [2.97, 0.37, 18.93], [1.68, 4.02, 18.93], [3.99, 5.32, 20.13], [0.62, 1.68, 20.18], [2.3, 0.7, 20.95], [2.3, 4.35, 20.94], [4.62, 2.51, 20.92], [4.64, 6.16, 20.85], [3.33, 2.5, 20.92], [1.27, 6.17, 20.82], [0.61, 3.33, 21.66], [4.0, 7.0, 21.6], [1.59, 1.03, 23.04], [2.93, 4.74, 22.92], [4.55, 3.69, 23.64], [4.58, 14.54, 23.69], [2.18, 5.45, 23.7], [2.26, 1.9, 23.72], [0.92, 5.51, 23.42], [3.54, 1.88, 23.67], [2.64, 6.07, 24.71], [1.67, 2.81, 24.4], [1.59, 12.34, 6.53], [3.05, 8.69, 6.53], [4.6, 7.73, 7.36], [0.04, 11.38, 7.36], [2.39, 9.53, 7.19], [2.26, 13.18, 7.19], [1.09, 9.54, 7.15], [3.56, 13.19, 7.14], [2.99, 10.41, 7.96], [1.66, 14.06, 7.96], [3.98, 8.07, 9.29], [0.66, 11.71, 9.28], [2.34, 10.71, 9.97], [2.3, 14.36, 9.97], [0.01, 12.55, 10.01], [4.64, 8.9, 10.01], [3.37, 12.55, 9.97], [1.27, 8.9, 9.97], [0.64, 13.38, 10.75], [4.0, 9.73, 10.75], [1.68, 11.05, 11.97], [2.97, 7.4, 11.97], [4.65, 13.69, 12.72], [4.65, 10.04, 12.72], [2.32, 8.22, 12.72], [2.32, 11.87, 12.72], [1.03, 8.22, 12.72], [3.61, 11.87, 12.72], [2.97, 9.04, 13.48], [1.68, 12.69, 13.48], [4.0, 14.01, 14.69], [0.64, 10.36, 14.69], [2.32, 9.36, 15.45], [2.32, 13.0, 15.45], [4.65, 11.18, 15.45], [4.65, 7.53, 15.45], [3.36, 11.18, 15.45], [1.29, 7.53, 15.45], [0.64, 12.0, 16.21], [4.0, 8.35, 16.21], [1.68, 9.67, 17.42], [2.97, 13.32, 17.42], [4.65, 12.32, 18.18], [4.65, 8.67, 18.18], [2.32, 14.14, 18.18], [2.32, 10.49, 18.18], [1.03, 14.14, 18.18], [3.61, 10.49, 18.18], [2.97, 7.67, 18.93], [1.68, 11.31, 18.93], [4.01, 12.62, 20.17], [0.65, 8.98, 20.13], [2.33, 7.99, 20.86], [2.34, 11.63, 20.92], [0.01, 9.79, 20.89], [4.64, 13.45, 20.93], [3.38, 9.81, 20.9], [1.28, 13.47, 20.93], [0.68, 10.58, 21.67], [3.99, 14.27, 21.67], [1.8, 8.2, 22.87], [2.99, 11.86, 22.91], [0.03, 10.9, 23.61], [0.03, 7.3, 23.49], [2.32, 12.74, 23.6], [2.41, 9.0, 23.66], [1.03, 12.68, 23.58], [3.7, 9.06, 23.6], [2.9, 13.63, 24.29], [1.77, 9.72, 24.49], [2.77, 6.15, 43.85], [3.39, 7.61, 42.84], [4.47, 6.15, 41.99], [2.09, 7.61, 41.38], [1.11, 6.15, 40.49], [0.16, 7.61, 39.59], [2.49, 6.15, 39.08], [3.43, 7.61, 38.17], [4.37, 6.15, 37.25], [2.04, 7.6, 36.76], [1.11, 6.15, 35.85], [0.18, 7.61, 34.93], [2.5, 6.15, 34.45], [3.43, 7.61, 33.53], [4.37, 6.15, 32.62], [2.04, 7.6, 32.13], [1.11, 6.15, 31.22], [0.16, 7.61, 30.28], [2.48, 6.15, 29.7], [3.45, 7.6, 28.77], [4.46, 6.16, 27.89], [2.12, 7.67, 27.24], [1.21, 6.09, 26.36], [0.27, 7.57, 25.49], [2.77, 9.07, 43.85], [3.39, 10.53, 42.84], [4.47, 9.07, 41.99], [2.09, 10.53, 41.38], [1.11, 9.07, 40.49], [0.16, 10.53, 39.59], [2.49, 9.07, 39.08], [3.43, 10.53, 38.17], [4.37, 9.07, 37.25], [2.04, 10.52, 36.76], [1.11, 9.07, 35.85], [0.18, 10.53, 34.93], [2.5, 9.07, 34.45], [3.43, 10.53, 33.53], [4.37, 9.07, 32.62], [2.04, 10.52, 32.13], [1.11, 9.07, 31.22], [0.14, 10.51, 30.31], [2.47, 9.04, 29.73], [3.41, 10.5, 28.85], [4.39, 9.09, 27.9], [2.07, 10.56, 27.32], [1.01, 9.15, 26.36], [4.59, 10.79, 25.73], [2.77, 11.98, 43.85], [3.39, 13.44, 42.84], [4.47, 11.99, 41.99], [2.09, 13.44, 41.38], [1.11, 11.98, 40.49], [0.16, 13.44, 39.59], [2.49, 11.98, 39.08], [3.43, 13.45, 38.17], [4.37, 11.98, 37.25], [2.04, 13.44, 36.76], [1.11, 11.98, 35.85], [0.18, 13.44, 34.93], [2.5, 11.99, 34.45], [3.43, 13.45, 33.53], [4.37, 11.98, 32.62], [2.04, 13.44, 32.13], [1.11, 11.98, 31.22], [0.14, 13.43, 30.4], [2.45, 11.95, 29.79], [3.43, 13.43, 29.01], [4.42, 12.0, 28.14], [2.2, 13.41, 27.49], [1.01, 12.06, 26.68], [0.33, 13.59, 25.83], [2.77, 0.31, 43.85], [3.39, 1.77, 42.84], [4.47, 0.31, 41.99], [2.09, 1.77, 41.38], [1.11, 0.31, 40.49], [0.16, 1.77, 39.59], [2.49, 0.31, 39.08], [3.43, 1.77, 38.17], [4.37, 0.31, 37.25], [2.04, 1.77, 36.76], [1.11, 0.31, 35.85], [0.18, 1.77, 34.93], [2.5, 0.32, 34.45], [3.43, 1.77, 33.53], [4.37, 0.31, 32.62], [2.04, 1.77, 32.13], [1.11, 0.31, 31.22], [0.14, 1.78, 30.38], [2.44, 0.34, 29.78], [3.48, 1.81, 28.93], [4.48, 0.27, 28.26], [2.25, 1.78, 27.39], [1.13, 0.32, 26.87], [0.12, 1.58, 25.96], [2.77, 3.23, 43.85], [3.39, 4.69, 42.84], [4.47, 3.23, 41.99], [2.09, 4.69, 41.38], [1.11, 3.23, 40.49], [0.16, 4.69, 39.59], [2.49, 3.23, 39.08], [3.43, 4.69, 38.17], [4.37, 3.23, 37.25], [2.04, 4.69, 36.76], [1.11, 3.23, 35.85], [0.18, 4.69, 34.93], [2.5, 3.23, 34.45], [3.43, 4.69, 33.53], [4.37, 3.23, 32.62], [2.04, 4.69, 32.13], [1.11, 3.23, 31.22], [0.16, 4.7, 30.31], [2.48, 3.26, 29.76], [3.48, 4.7, 28.8], [4.52, 3.22, 28.07], [2.18, 4.63, 27.29], [1.11, 3.13, 26.49], [0.14, 4.54, 25.67]], "largest_force_eV_per_A": 0.221}, "run_times": ["structure search with the learned potential PET-MAD and D3 (260 atoms): 907 s on 16 vCPUs (Intel Xeon).", "r²SCAN+rVV10 potentials and edges of a bulk crystal in our DFT code, 2 runs (6 to 10 atoms): 3 to 5 s each on 16 vCPUs (AMD EPYC).", "HSE06 band edges of a bulk crystal in our DFT code, 2 runs (6 to 10 atoms): 5 to 6 s each on 16 vCPUs (AMD EPYC, Intel Xeon).", "r²SCAN+rVV10 relaxation of a slab in our DFT code, 3 runs (120 to 260 atoms): 91 to 1,467 s each on 16 vCPUs (AMD EPYC).", "r²SCAN+rVV10 single point of a slab in our DFT code, 3 runs (120 to 260 atoms): 63 to 505 s each on 16 vCPUs (AMD EPYC, Intel Xeon)."]}